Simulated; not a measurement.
{"property": "the energy of A steps against B steps, from triangular islands", "crystal": "hcp Ru", "terrace": "(0001)", "island_atoms": 10, "series": ["Triangular islands of Ru on Ru(0001), by the island's size", "Triangular islands of 10 atoms on their own metals' close-packed faces, by the metal"], "method": "Plane-wave PAW DFT in VASP 6.6.1, in r²SCAN+rVV10, PBEsol and RPBE, with the dataset Ru (made for PBE), a cutoff of 400 eV and 0.3 eV of first-order Methfessel–Paxton smearing, from which the energies are extrapolated to none. In rVV10, b is 11.95. PBEsol relaxed the atoms, keeping their symmetry, until no force passed 0.014 eV/Å, with rough real-space projectors and 4 k-points in the whole zone. Each method's energy is a single point on that structure, stretched to the method's own bulk lattice, on 9 k-points in PBEsol and as dense a mesh in the others. The runs have no spin. There is no spin–orbit, zero-point or thermal term. No reconstruction was tried, though some real faces and edges have one. Each island lies on a 6×6 slab of 4 layers, whose lower half is held (154 atoms in all). The single points have a dipole correction.", "definitions": "Two equilateral islands of 10 Ru atoms, one layer high and on the crystal's own sites, point opposite ways. One has only A steps, with square microfacets, and the other only B steps, with triangular ones. A positive difference favours B steps. It includes the corners' difference and the islands' interaction with their periodic images, so it only approaches that of long steps. The outline is taken as that of a triangle with the island's area, 13.4 atomic lengths, where an atomic length is the distance between the terrace's nearest neighbours.", "known_errors": "It hasn't been checked against measurements. The slab's thickness and the cell's width weren't varied, so their errors are unknown.", "A_island's_energy_minus_the_B_island's_meV": {"r²SCAN+rVV10": 1395, "PBEsol": 1246, "RPBE": 1215}, "that_for_each_atomic_length_of_outline_meV": {"r²SCAN+rVV10": 104.0, "PBEsol": 92.9, "RPBE": 90.6}, "agreement": "The methods agree on its sign, and their range is 14% of their mean.", "change_in_PBEsol's_difference_on_the_relaxation's_coarser_k_mesh_and_projectors": "+20 meV (2%)", "in_PBEsol": {"atomic_length_ang": 2.687, "A island": {"fall_by_relaxation_eV": 1.32, "mean_bond_within_the_island_ang": 2.619, "mean_height_above_the_clean_terrace_ang": 1.99, "work_function_eV": 4.68, "island's_atoms_ang": ["Ru 2.67 1.54 13.71", "Ru 1.26 -0.70 13.82", "Ru -0.10 -3.07 13.82", "Ru -1.34 -5.40 13.71", "Ru 0.02 1.44 13.82", "Ru -1.34 -0.78 13.85", "Ru -2.58 -3.07 13.82", "Ru -2.71 1.44 13.82", "Ru -3.95 -0.70 13.82", "Ru -5.35 1.54 13.71"]}, "B island": {"fall_by_relaxation_eV": 1.8, "mean_bond_within_the_island_ang": 2.584, "mean_height_above_the_clean_terrace_ang": 2.02, "work_function_eV": 4.67, "island's_atoms_ang": ["Ru 2.81 1.62 13.79", "Ru 4.11 3.81 13.84", "Ru 5.47 6.17 13.84", "Ru 6.72 8.38 13.79", "Ru 5.36 1.66 13.84", "Ru 6.72 3.88 13.85", "Ru 7.96 6.17 13.84", "Ru 8.08 1.66 13.84", "Ru 9.32 3.81 13.84", "Ru 10.62 1.62 13.79"]}}, "bulk_lattices_ang": {"r²SCAN+rVV10": {"a": 2.701, "c": 4.253}, "PBEsol": {"a": 2.687, "c": 4.235}, "RPBE": {"a": 2.728, "c": 4.299}}, "run_times": ["r²SCAN+rVV10 fit of a bulk lattice, in VASP (2 atoms): 517 s on 16 vCPUs (AMD EPYC).", "PBEsol fit of a bulk lattice, in VASP (2 atoms): 189 s on 16 vCPUs (AMD EPYC).", "RPBE fit of a bulk lattice, in VASP (2 atoms): 158 s on 16 vCPUs (AMD EPYC).", "PBEsol relaxation of a slab, in VASP (4 atoms): 22 s on 16 vCPUs (AMD EPYC).", "PBEsol relaxation of a slab, in VASP, 2 runs (154 atoms): 2,951 to 3,860 s each on 32 vCPUs (AMD EPYC, Intel Xeon).", "r²SCAN+rVV10 single point of a slab, in VASP, 2 runs (154 atoms): 8,999 to 9,529 s each on 32 vCPUs (AMD EPYC).", "PBEsol single point of a slab, in VASP, 2 runs (154 atoms): 3,950 to 5,487 s each on 32 vCPUs (AMD EPYC).", "RPBE single point of a slab, in VASP, 2 runs (154 atoms): 3,651 to 5,431 s each on 32 vCPUs (AMD EPYC)."]}